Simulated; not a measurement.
{"material": "P6₃/mmc Dy(10-10) on R-3m SmSI(0001)", "family": "metals on semiconductors and insulators", "design": {"substrate": "SmSI", "film": "Dy", "fit": 1}, "method": "One abrupt interface between two stoichiometric slabs in vacuum, at 0 K, with the film strained to the substrate. Indices are on the axes of each space group's standard setting. Each crystal was relaxed beforehand in r²SCAN+rVV10 in VASP. The learned potential PET-MAD ranked its faces and endings, and with D3 chose the arrangement, and but for magnetic metals and some other magnets set the film's thinning and inner displacements and each slab's far face, which DFT holds as they are. r²SCAN+rVV10 in our DFT code (PAW, 480 eV, dipole correction) relaxed up to 6 Å on each side of the interface, and the same atoms of each slab alone, for up to three pairs of endings. The values are those of the pair with the highest work of separation less the cost of its two cuts, which is the potential's less what the bare slabs gain in DFT. Band edges are those of the unstrained bulk crystals in HSE06, plus any spin–orbit shift from r²SCAN in VASP, lined up by the atoms' potentials in each slab's middle, and followed to the interface along any field there.", "check_against_measurements": {"summary": "The barriers were compared with published measurements on 249 pairs, whatever face was measured and with a pair's two barriers related by its measured gap, and were 0.45 eV off for electrons and 0.53 for holes (root mean square), with the largest misses on wide gaps. Their differences between two substrates under one metal beat predicting none, though for electrons only narrowly without the gaps of over 5 eV, but those between two metals on one substrate didn't: they were 0.44 eV off against 0.38, though 70% of those measured at 0.2 eV or more had the right sign. The works were compared with those of 62 pairs, mostly from liquid drops on ceramics or glass and then raised by 28% (the median by which the solid metals' calculated surface energies exceed their liquids' measured surface tensions), and were 0.76 J/m² too high on average, most of all on nitrides, SiC and diamond, and their differences were worse than predicting none (1.04 against 0.54 J/m²). The dipole is unchecked. Where two metals' barriers were calculated to differ by 0.65 eV or more, the measured difference was typically a third of that, so a ranking of metals is the calculation's, and may not hold in real contacts. The 25 electron barriers that were calculated at 0.6 eV or less, with 1.5 eV or more for holes, were 0.5 eV too low on average. About a fifth of the library was added after this comparison: most of its magnets, ordered alloys and semimetals, every crystal of over 24 atoms, and those with Pr, Nd or a noble gas. Eleven electron barriers with those metals, seven of them Cr's, were then 0.77 eV off, or 0.43 without Cr on BN, which was 2.2 eV too low. Three more were stopped unfinished.", "properties": {"electron barrier": {"bar": "missed, with an error in a change of substrate of 0.63 eV, against a bar of 0.40 and 1.31 for predicting no change", "least_change_taken_as_resolved": "0.65 eV"}, "hole barrier": {"bar": "missed, with an error in a change of substrate of 0.80 eV, against a bar of 0.40 and 1.71 for predicting no change", "least_change_taken_as_resolved": "0.8 eV"}}, "failed": {"a barrier's change between two metals on one substrate": "an error of 0.44 eV, against a bar of 0.40 and 0.38 for predicting no change", "work of separation": "an error in a change of 1.04 J/m², against a bar of 0.45 and 0.54 for predicting no change"}}, "known_limit": "Against measurements of liquid metals on crystals with a gap, this method's works of separation did worse than predicting no change. They are those of ideal, clean faces, and can be many times the measured ones, above all on diamond, SiC and nitrides. Where our DFT code holds a lanthanide's 4f shell in the core, it uses pslibrary's PAW files with an added f projector. That projector was set by agreement with VASP, so a repeat in VASP isn't wholly independent.", "warnings": ["The 4f electrons of Sm and Dy are held in the core, as for a trivalent atom, by pslibrary's PAW files with an added f projector that was set by agreement with VASP.", "Nothing tests how far the two crystals would react in time, or whether this interface could be grown. Other faces, endings or oxygen contents can give very different values."], "caution": "Some of these results are doubtful; see the notes after them.", "substrate": {"formula": "SmSI", "space_group": "R-3m", "lattice_lengths_A": [4.557, 4.557, 32.732], "face": "(0001)", "cells_in_the_ending": 1, "outer_planes_before_relaxing": "I, Sm at 2.0 Å, S at 2.8 Å", "on_the_relaxed_bare_face": "each element's outermost atom lies at a depth of 0.0 Å for I, 2.0 Å for Sm and 2.8 Å for S", "hse06_gap_eV": 3.18, "r2scan_rvv10_gap_without_spin_orbit_coupling_eV": 2.68, "spin_orbit_coupling_included": true, "bare_ionisation_energy_eV": 6.58, "bare_electron_affinity_eV": 3.41}, "film": {"formula": "Dy", "space_group": "P6_3/mmc", "lattice_lengths_A": [3.62, 3.62, 5.563], "face": "(10-10)", "cells_in_the_ending": 1, "outer_planes_before_relaxing": "Dy, Dy at 1.0 Å", "note": "The lattice lengths are the unstrained crystal's, and the bare levels the strained film's.", "bare_work_function_eV": 3.45}, "fit": "7 cells of Dy(10-10) on 8 of SmSI(0001), with [1-211] along [41-50], in 143.9 Å² and 152 atoms; the film is strained by +3.3% and −1.2% in the plane and −0.6% along its normal", "values": {"electron_barrier_eV": 0.3, "hole_barrier_eV": 2.87, "work_of_separation_J_per_m2": 0.49, "shortest_distance_across_A": 3.03, "interface_dipole_eV": -0.26}, "standard_errors": {"electron_barrier_eV": 0.2, "hole_barrier_eV": 0.2, "interface_dipole_eV": 0.2}, "definitions": {"electron_barrier_eV": "The substrate's conduction edge less the Fermi level.", "hole_barrier_eV": "The Fermi level less the substrate's valence edge.", "work_of_separation_J_per_m2": "The energy to part the interface into two relaxed slabs, with the film still strained.", "shortest_distance_across_A": "The shortest distance between an atom of the substrate and one of the film.", "interface_dipole_eV": "How far joining raises the film's levels against the substrate's, from where a common vacuum level puts them.", "standard_errors": "Rough allowances for tied endings, a field in a slab, charge in r²SCAN's bands or a semimetal's gap on the k-mesh. They aren't statistical, and leave out the method's own error."}, "search": ["the learned potential PET-MAD, with D3's dispersion, relaxed 32 placings, and has a work of separation of 0.66 J/m² for this one", "SmSI ends, before relaxing and in one cell of its face, in I, Sm at 2.0 Å, S at 2.8 Å", "Dy ends, before relaxing and in one cell of its face, in Dy, Dy at 1.0 Å", "the potential has no spin, and was given Y in place of Sm and Y in place of Dy"], "other_endings": [], "bonding": "shortest distance across 3.03 Å (Dy–I, the film's atom first); contacts within 1.17 times their covalent radii and 0.7 Å of both atoms' shortest: Dy–I 11.1 per nm² at 3.03–3.74 Å", "structure": {"cell_A": [[-2.278, 11.839, 0.0], [-11.392, -3.946, 0.0], [0.0, 0.0, 44.8]], "symbols": "I Sm S S Sm I I Sm S S Sm I I Sm S S Sm I I Sm S S Sm I I Sm S S Sm I I Sm S S Sm I I Sm S S Sm I I Sm S S Sm I I Sm S S Sm I I Sm S S Sm I I Sm S S Sm I I Sm S S Sm I I Sm S S Sm I I Sm S S Sm I I Sm S S Sm I I Sm S S Sm I Dy Dy Dy Dy Dy Dy Dy Dy Dy Dy Dy Dy Dy Dy Dy Dy Dy Dy Dy Dy Dy Dy Dy Dy Dy Dy Dy Dy Dy Dy Dy Dy Dy Dy Dy Dy Dy Dy Dy Dy Dy Dy Dy Dy Dy Dy Dy Dy Dy Dy Dy Dy Dy Dy Dy Dy", "substrate_atoms": 96, "positions_from_the_learned_potential_A": [[-6.84, 3.95, 6.75], [-9.11, 2.63, 8.7], [-6.83, 1.32, 9.42], [-9.11, 2.63, 11.43], [-6.84, 1.32, 12.19], [-9.11, 0.0, 14.19], [-9.11, 2.63, 17.51], [-6.84, 1.32, 19.51], [-9.11, 0.0, 20.27], [-6.85, 1.29, 22.39], [-6.85, 3.94, 22.91], [-9.17, 2.62, 25.18], [-9.11, 7.89, 6.75], [-11.39, 6.58, 8.7], [-9.11, 5.26, 9.42], [-11.39, 6.58, 11.43], [-9.11, 5.26, 12.19], [-11.39, 3.95, 14.19], [-11.39, 6.58, 17.51], [-9.11, 5.26, 19.51], [-11.39, 3.95, 20.27], [-9.12, 5.26, 22.37], [-9.14, 7.89, 22.94], [-11.36, 6.59, 25.19], [-2.28, 3.95, 6.75], [-4.56, 2.63, 8.7], [-2.28, 1.32, 9.42], [-4.56, 2.63, 11.43], [-2.28, 1.32, 12.19], [-4.56, 0.0, 14.19], [-4.56, 2.63, 17.51], [-2.28, 1.32, 19.51], [-4.56, 0.0, 20.27], [-2.24, 1.34, 22.36], [-2.28, 3.96, 22.89], [-4.58, 2.71, 24.88], [-4.56, 7.89, 6.75], [-6.84, 6.58, 8.7], [-4.56, 5.26, 9.42], [-6.84, 6.58, 11.43], [-4.56, 5.26, 12.19], [-6.84, 3.95, 14.19], [-6.84, 6.58, 17.51], [-4.56, 5.26, 19.51], [-6.84, 3.95, 20.27], [-4.58, 5.29, 22.36], [-4.57, 7.92, 22.88], [-6.87, 6.66, 25.05], [-4.56, 0.0, 6.75], [-6.84, -1.32, 8.7], [-6.83, 9.21, 9.42], [-6.84, -1.32, 11.43], [-6.84, 9.21, 12.19], [-9.11, 7.89, 14.19], [-6.84, -1.32, 17.51], [-6.84, 9.21, 19.51], [-9.11, 7.89, 20.27], [-6.87, 9.21, 22.36], [-4.53, 0.01, 22.9], [-6.83, -1.47, 25.21], [-9.11, 0.0, 6.75], [-11.39, -1.32, 8.7], [-9.11, -2.63, 9.42], [-11.39, -1.32, 11.43], [-9.11, -2.63, 12.19], [-11.39, -3.95, 14.19], [-11.39, -1.32, 17.51], [-9.11, -2.63, 19.51], [-11.39, -3.95, 20.27], [-9.13, -2.62, 22.39], [-9.13, 0.01, 22.95], [-11.37, -1.2, 25.21], [-11.39, 3.95, 6.75], [-2.28, 6.58, 8.7], [-11.39, 1.32, 9.42], [-2.28, 6.58, 11.43], [-11.39, 1.32, 12.19], [-2.28, 3.95, 14.19], [-2.28, 6.58, 17.51], [-11.39, 1.32, 19.51], [-2.28, 3.95, 20.27], [-11.39, 1.31, 22.34], [-11.36, 3.93, 22.94], [-2.17, 6.5, 25.03], [-11.39, -3.95, 6.75], [-4.56, 10.52, 8.7], [-2.28, 9.21, 9.42], [-4.56, 10.52, 11.43], [-2.28, 9.21, 12.19], [-4.56, 7.89, 14.19], [-4.56, 10.52, 17.51], [-2.28, 9.21, 19.51], [-4.56, 7.89, 20.27], [-2.24, 9.19, 22.36], [-13.65, 7.87, 22.91], [-4.53, 10.48, 24.86], [-2.25, 3.73, 38.05], [-3.39, 0.63, 36.97], [-1.11, 2.32, 34.99], [-4.53, 2.04, 33.92], [-2.25, 3.73, 31.79], [-5.71, 3.46, 30.73], [-1.09, 2.31, 28.72], [-4.52, 2.02, 27.85], [-9.08, 3.17, 38.05], [-10.23, 0.07, 36.97], [-7.95, 1.76, 34.99], [-11.37, 1.48, 33.92], [-9.11, 3.17, 31.76], [-12.48, 2.87, 30.62], [-7.99, 1.74, 28.72], [-11.41, 1.45, 27.47], [-11.36, -3.04, 38.05], [-3.39, 9.65, 36.97], [-12.5, 7.39, 34.99], [-2.25, -0.78, 33.92], [-11.34, -3.03, 31.76], [-3.39, 0.63, 30.79], [-12.47, 7.39, 28.69], [-4.56, 11.04, 27.85], [-6.8, 0.35, 38.05], [-7.95, -2.75, 36.97], [-5.67, -1.06, 34.99], [-9.09, -1.34, 33.92], [-6.84, 0.34, 31.77], [-10.24, 0.07, 30.61], [-5.7, -1.07, 28.74], [-9.07, -1.34, 27.57], [-11.36, 5.98, 38.05], [-12.51, 2.89, 36.97], [-10.22, 4.58, 34.99], [-2.25, 8.24, 33.92], [-11.36, 5.98, 31.76], [-3.36, 9.64, 30.73], [-10.23, 4.58, 28.69], [-2.32, 8.21, 27.68], [-6.8, 9.37, 38.05], [-7.95, 6.27, 36.97], [-5.67, 7.96, 34.99], [-9.09, 7.68, 33.92], [-6.82, 9.36, 31.79], [-10.22, 9.07, 30.6], [-5.69, 7.94, 28.81], [-9.04, 7.7, 27.43], [-4.53, 6.55, 38.05], [-5.67, 3.45, 36.97], [-3.39, 5.14, 34.99], [-6.81, 4.86, 33.92], [-4.53, 6.54, 31.78], [-7.98, 6.27, 30.61], [-3.39, 5.12, 28.81], [-6.74, 4.86, 27.65]], "relaxed_positions_A": [[-6.84, 3.95, 6.75], [-9.11, 2.63, 8.7], [-6.83, 1.32, 9.42], [-9.11, 2.63, 11.43], [-6.84, 1.32, 12.19], [-9.11, 0.0, 14.19], [-9.11, 2.63, 17.51], [-6.84, 1.32, 19.51], [-9.11, 0.0, 20.27], [-6.83, 1.28, 22.42], [-6.87, 3.93, 22.99], [-9.11, 2.67, 25.32], [-9.11, 7.89, 6.75], [-11.39, 6.58, 8.7], [-9.11, 5.26, 9.42], [-11.39, 6.58, 11.43], [-9.11, 5.26, 12.19], [-11.39, 3.95, 14.19], [-11.39, 6.58, 17.51], [-9.11, 5.26, 19.51], [-11.39, 3.95, 20.27], [-9.12, 5.27, 22.39], [-9.15, 7.88, 23.01], [-11.37, 6.54, 25.32], [-2.28, 3.95, 6.75], [-4.56, 2.63, 8.7], [-2.28, 1.32, 9.42], [-4.56, 2.63, 11.43], [-2.28, 1.32, 12.19], [-4.56, 0.0, 14.19], [-4.56, 2.63, 17.51], [-2.28, 1.32, 19.51], [-4.56, 0.0, 20.27], [-2.24, 1.32, 22.42], [-2.27, 3.96, 22.99], [-4.59, 2.73, 25.03], [-4.56, 7.89, 6.75], [-6.84, 6.58, 8.7], [-4.56, 5.26, 9.42], [-6.84, 6.58, 11.43], [-4.56, 5.26, 12.19], [-6.84, 3.95, 14.19], [-6.84, 6.58, 17.51], [-4.56, 5.26, 19.51], [-6.84, 3.95, 20.27], [-4.58, 5.27, 22.39], [-4.55, 7.9, 22.97], [-6.86, 6.65, 25.17], [-4.56, 0.0, 6.75], [-6.84, -1.32, 8.7], [-6.83, 9.21, 9.42], [-6.84, -1.32, 11.43], [-6.84, 9.21, 12.19], [-9.11, 7.89, 14.19], [-6.84, -1.32, 17.51], [-6.84, 9.21, 19.51], [-9.11, 7.89, 20.27], [-6.86, 9.2, 22.4], [-4.53, -0.0, 23.0], [-6.84, -1.49, 25.32], [-9.11, 0.0, 6.75], [-11.39, -1.32, 8.7], [-9.11, -2.63, 9.42], [-11.39, -1.32, 11.43], [-9.11, -2.63, 12.19], [-11.39, -3.95, 14.19], [-11.39, -1.32, 17.51], [-9.11, -2.63, 19.51], [-11.39, -3.95, 20.27], [-9.11, -2.6, 22.41], [-9.13, 0.02, 23.04], [-11.36, -1.18, 25.29], [-11.39, 3.95, 6.75], [-2.28, 6.58, 8.7], [-11.39, 1.32, 9.42], [-2.28, 6.58, 11.43], [-11.39, 1.32, 12.19], [-2.28, 3.95, 14.19], [-2.28, 6.58, 17.51], [-11.39, 1.32, 19.51], [-2.28, 3.95, 20.27], [-11.38, 1.32, 22.38], [-11.37, 3.93, 23.03], [-2.21, 6.5, 25.15], [-11.39, -3.95, 6.75], [-4.56, 10.52, 8.7], [-2.28, 9.21, 9.42], [-4.56, 10.52, 11.43], [-2.28, 9.21, 12.19], [-4.56, 7.89, 14.19], [-4.56, 10.52, 17.51], [-2.28, 9.21, 19.51], [-4.56, 7.89, 20.27], [-2.24, 9.19, 22.39], [-13.64, 7.87, 23.0], [-4.49, 10.46, 25.02], [-2.26, 3.72, 37.99], [-3.4, 0.62, 36.91], [-1.12, 2.31, 34.93], [-4.54, 2.03, 33.86], [-2.25, 3.71, 31.76], [-5.72, 3.45, 30.77], [-1.1, 2.29, 28.78], [-4.48, 2.05, 27.98], [-9.09, 3.16, 37.99], [-10.24, 0.06, 36.91], [-7.96, 1.75, 34.93], [-11.38, 1.47, 33.86], [-9.11, 3.16, 31.71], [-12.48, 2.88, 30.67], [-7.98, 1.74, 28.76], [-11.49, 1.42, 27.63], [-11.37, -3.05, 37.99], [-3.4, 9.64, 36.91], [-12.51, 7.39, 34.93], [-2.26, -0.79, 33.86], [-11.33, -3.05, 31.73], [-3.41, 0.62, 30.84], [-12.49, 7.39, 28.75], [-4.6, 11.03, 28.0], [-6.81, 0.34, 37.99], [-7.96, -2.76, 36.91], [-5.68, -1.07, 34.93], [-9.1, -1.35, 33.86], [-6.86, 0.34, 31.73], [-10.26, 0.07, 30.64], [-5.71, -1.05, 28.76], [-9.11, -1.35, 27.7], [-11.37, 5.97, 37.99], [-12.52, 2.88, 36.91], [-10.23, 4.57, 34.93], [-2.26, 8.23, 33.86], [-11.36, 5.97, 31.71], [-3.36, 9.62, 30.78], [-10.23, 4.57, 28.72], [-2.37, 8.2, 27.81], [-6.81, 9.36, 37.99], [-7.96, 6.26, 36.91], [-5.68, 7.95, 34.93], [-9.1, 7.67, 33.86], [-6.84, 9.36, 31.76], [-10.21, 9.06, 30.63], [-5.69, 7.94, 28.87], [-9.0, 7.71, 27.61], [-4.54, 6.54, 37.99], [-5.68, 3.44, 36.91], [-3.4, 5.13, 34.93], [-6.82, 4.85, 33.86], [-4.54, 6.54, 31.78], [-7.98, 6.25, 30.66], [-3.39, 5.13, 28.89], [-6.72, 4.87, 27.78]], "largest_force_eV_per_A": 0.03}, "notes_on_the_results": {"warnings": ["The Fermi level has reached r²SCAN's own conduction band, whose carriers hold it back, so the barriers are less sure. The edges are read just behind the relaxed atoms."]}, "run_times": ["structure search with the learned potential PET-MAD and D3 (152 atoms): 137 s on 16 vCPUs (AMD EPYC).", "r²SCAN+rVV10 potentials and edges of a bulk crystal in our DFT code (6 atoms): 8 s on 16 vCPUs (AMD EPYC).", "HSE06 band edges of a bulk crystal in our DFT code (6 atoms): 45 s on 16 vCPUs (AMD EPYC).", "r²SCAN+rVV10 relaxation of a slab in our DFT code, 3 runs (56 to 152 atoms): 172 to 1,724 s each on 16 vCPUs (AMD EPYC, Intel Xeon).", "r²SCAN+rVV10 single point of a slab in our DFT code (152 atoms): 1,268 s on 60 vCPUs (Intel Xeon).", "r²SCAN+rVV10 single point of a slab in our DFT code, 2 runs (56 to 96 atoms): 119 to 169 s each on 16 vCPUs (AMD EPYC, Intel Xeon)."]}